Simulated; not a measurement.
{"subject": "Diffusion of C as an interstitial along the (103)[010] symmetric tilt boundary of WSi2 (C11b)", "series": ["Interstitials diffusing along the (103)[010] symmetric tilt boundary of WSi2 (C11b), in which the moving element changes", "Diffusion of C as an interstitial along grain boundaries of WSi2 (C11b), in which the boundary changes"], "method": "Plane-wave PAW r²SCAN, at a cutoff of 390 eV, with no spin–orbit coupling, zero-point energy, tunnelling or entropy. The periodic cell has 210 sites and one defect, 10.1 Å from its images. Its size is fixed, as are the atoms at its second boundary, 14.2 Å away. The perfect crystal's cell has 81 sites, and meshes that are about as dense. The perfect crystal's lowest form, and another that our calculation of its segregation found, were also relaxed in r²SCAN in a cell of 432 sites, where that method puts the other one lower. That changes its lowest energy by -0.09 eV in r²SCAN, -0.08 eV in PBEsol and -0.11 eV in RPBE, and the segregation energies count from there. The perfect crystal's barriers are still the smaller cell's. A learned potential proposed the defect's forms and the hops between them, some of several atoms at once, within about 4.5 Å of the boundary. An optimiser of ours then relaxed on r²SCAN's forces the forms that might be lowest, and the forms and saddles of the lowest routes, aiming at 0.03 eV/Å, on 4 k-points and with a Gaussian smearing of 0.25 eV. Those runs had no spin. For some lesser hop it found only a path that stays under the route's top, and no saddle. Hops in which atoms pass from site to site in a ring round the cell, or that take an antisite about half its width from the rest of the defect, were left out. Each relaxed hop was traced from end to end, in steps that move no atom by more than about 1 Å, so a short one may have no points but its ends and its top. No frequencies were calculated. Each energy is a single point on 19 k-points, with a search for lower electronic states, extrapolated from a smearing of 0.15 eV. There the program solves a few k-points and interpolates to the rest, and the search's trials take a coarser mesh. The other methods are such single points on r²SCAN's deciding structures, on 19 k-points, scaled to their own volume of WSi2: PBEsol (390 eV, lengths × 0.9988) and RPBE (390 eV, lengths × 1.011). Lengths, charges and moments are r²SCAN's. A route is a chain of hops that carries C on without end, at least partly along the named direction, and its migration barrier is its highest point over that defect's lowest form. Each migration barrier counts from the lowest state in its own cell, so where the boundary binds the mover it can have a higher one than the crystal and still carry more.", "known_errors": "In random cases without a gap, a second search, twice as hard and on another potential, changed the easiest direction's value by 0.03 eV on average (2% of the mean value), and by over 0.1 eV in 4 of 32, and the other direction's by 0.02 eV on average (1% of the mean value), and by over 0.1 eV in 3 of 32. In tests, mostly of metals' grain boundaries, a new search in a cell of about twice the area changed the easiest direction's value by 0.15 eV on average (8% of the mean value), and by over 0.1 eV in 7 of 12, and the other direction's by 0.13 eV on average (6% of the mean value), and by over 0.1 eV in 3 of 11. One ordered boundary or interface at 0 K isn't a real one, which is more disordered and has many routes. In MoSi2 and WSi2 a defect's energy can converge slowly with the cell's size. So a weak binding's sign may differ at a lower coverage. ", "lab_check": "Too few measurements could be compared to pass or fail our migration barriers in conducting compounds. The mean error of r²SCAN was 1.56 eV for 3 loosely measured activation energies of guests in films of TiN (205% of their size, with all of ours too high). Such measurements disagree widely, and a film may have open gaps between its grains.", "clean_boundary": {"method": "r²SCAN", "crystal": "C11b", "disorientation_deg": 78.16, "energy_J_m2": 0.89, "excess_volume_A": 0.03, "work_of_separation_J_m2": 4.23, "roomiest_hole_radius_A": 1.75, "roomiest_hole_radius_in_the_bulk_A": 1.74, "repeat_in_coincidence_cells": 1, "found_by": "A search of 1,704 trials on interatomic potentials, ranked by the learned PET-MAD, varied the grains' slide, the boundary's number of atoms and its repeat, at the crystal's composition. r²SCAN relaxed the lowest candidates, and this is the lowest of those that ended soundly, or the simplest that ties with it."}, "in_the_perfect_crystal": [{"defect": "C as an interstitial", "searched": {"PET-MAD": {"starts": 34, "forms": 4, "paths": 92}, "r²SCAN": {"forms": 3, "paths": 1, "further_tops_looked_at": 12}}, "forms": [{"form": "A", "C": {"neighbours_A": {"Si": [1.83, 1.83, 1.95], "W": [2.01, 2.19]}, "next_atom_beyond_those_A": 2.47, "Voronoi_volume_A3": 8.4, "Bader_charge_e": -2.63}, "over_the_lowest_form_eV": {"r²SCAN": 0.0}}, {"form": "B", "C": {"neighbours_A": {"Si": [1.76, 1.76], "W": [1.98]}, "next_atom_beyond_those_A": 2.31, "Voronoi_volume_A3": 9.7, "Bader_charge_e": -2.37}, "over_the_lowest_form_eV": {"r²SCAN": 0.55}}], "main_hops": [{"hop": 1, "between_forms": ["A", "B"], "atoms_that_move_A": [["C", 1.69]], "C_at_the_top": {"neighbours_A": {"Si": [1.74, 1.9], "W": [1.95, 2.14]}, "next_atom_beyond_those_A": 2.66, "Voronoi_volume_A3": 9.6, "Bader_charge_e": -2.12}, "top_over_its_two_ends_eV": {"r²SCAN": [0.88, 0.33]}, "top_over_the_lowest_form_eV": {"r²SCAN": 0.88}}], "lowest_route_in_any_direction": {"hops_in_a_repeat": 4, "repeat_A": 3.21, "highest_hop": 1, "migration_barrier_eV": {"r²SCAN": 0.88, "PBEsol": 0.92, "RPBE": 0.8}}}], "at_the_boundary": [{"defect": "C as an interstitial", "searched": {"PET-MAD": {"starts": 92, "forms": 22, "paths": 542}, "r²SCAN": {"forms": 8, "paths": 7, "further_tops_looked_at": 27}}, "forms": [{"form": "A", "C": {"height_A": 0.0, "neighbours_A": {"Si": [1.88, 1.88, 1.93], "W": [2.2, 2.2, 2.33]}, "next_atom_beyond_those_A": 3.26, "Voronoi_volume_A3": 8.8, "Bader_charge_e": -2.63}, "over_the_lowest_form_eV": {"r²SCAN": 0.0}}, {"form": "B", "C": {"height_A": 0.99, "neighbours_A": {"Si": [1.81, 1.86, 2.06, 2.06], "W": [2.17, 2.17]}, "next_atom_beyond_those_A": 3.09, "Voronoi_volume_A3": 8.2, "Bader_charge_e": -2.76}, "over_the_lowest_form_eV": {"r²SCAN": 0.73}}, {"form": "C", "C": {"height_A": 0.9, "neighbours_A": {"Si": [1.74, 1.75]}, "next_atom_beyond_those_A": 2.24, "Voronoi_volume_A3": 9.1, "Bader_charge_e": -2.54}, "over_the_lowest_form_eV": {"r²SCAN": 1.55}}, {"form": "D", "C": {"height_A": 1.89, "neighbours_A": {"Si": [1.84, 1.84, 1.95], "W": [1.98]}, "next_atom_beyond_those_A": 2.28, "Voronoi_volume_A3": 8.7, "Bader_charge_e": -2.61}, "over_the_lowest_form_eV": {"r²SCAN": 2.03}}, {"form": "E", "C": {"height_A": 0.87, "neighbours_A": {"Si": [1.83, 1.88, 1.89], "W": [2.0, 2.25]}, "next_atom_beyond_those_A": 2.69, "Voronoi_volume_A3": 8.9, "Bader_charge_e": -2.6}, "over_the_lowest_form_eV": {"r²SCAN": 2.55}}], "main_hops": [{"hop": 1, "between_forms": ["A", "B"], "atoms_that_move_A": [["C", 2.11]], "C_at_the_top": {"height_A": 0.7, "neighbours_A": {"Si": [1.76, 1.84, 2.09], "W": [1.95]}, "next_atom_beyond_those_A": 2.69, "Voronoi_volume_A3": 9.5, "Bader_charge_e": -2.22}, "top_over_its_two_ends_eV": {"r²SCAN": [2.24, 1.51]}, "top_over_the_lowest_form_eV": {"r²SCAN": 2.24}}, {"hop": 2, "between_forms": ["D", "E"], "atoms_that_move_A": [["C", 1.68]], "C_at_the_top": {"height_A": 1.27, "neighbours_A": {"Si": [1.79, 2.0, 2.01, 2.12], "W": [2.16, 2.18]}, "next_atom_beyond_those_A": 2.9, "Voronoi_volume_A3": 8.5, "Bader_charge_e": -2.56}, "top_over_its_two_ends_eV": {"r²SCAN": [1.12, 0.6]}, "top_over_the_lowest_form_eV": {"r²SCAN": 3.15}}, {"hop": 3, "between_forms": ["C", "E"], "atoms_that_move_A": [["C", 2.13]], "C_at_the_top": {"height_A": 0.7, "neighbours_A": {"Si": [1.82, 1.91, 2.3], "W": [1.98, 2.1]}, "next_atom_beyond_those_A": 2.45, "Voronoi_volume_A3": 8.9, "Bader_charge_e": -2.25}, "top_over_its_two_ends_eV": {"r²SCAN": [1.62, 0.62]}, "top_over_the_lowest_form_eV": {"r²SCAN": 3.17}}], "lowest_route_along_[010]": {"hops_in_a_repeat": 2, "repeat_A": {"[010]": 3.21, "[-301]": 0.0}, "highest_hop": 1, "migration_barrier_eV": {"r²SCAN": 2.24, "PBEsol": 2.23, "RPBE": 2.04}}, "lowest_route_along_[-301]": {"hops_in_a_repeat": 5, "repeat_A": {"[010]": 4.82, "[-301]": 6.2}, "highest_hop": 3, "migration_barrier_eV": {"r²SCAN": 3.17, "PBEsol": 2.92, "RPBE": 2.88}}}], "result": {"in the perfect crystal": {"migration_barrier_eV": {"r²SCAN": 0.88, "PBEsol": 0.92, "RPBE": 0.8}}, "along [010]": {"migration_barrier_eV": {"r²SCAN": 2.24, "PBEsol": 2.23, "RPBE": 2.04}}, "along [-301]": {"migration_barrier_eV": {"r²SCAN": 3.17, "PBEsol": 2.92, "RPBE": 2.88}}, "segregation_energy_eV_negative_if_bound": {"r²SCAN": -2.74, "PBEsol": -2.63, "RPBE": -2.51}, "easiest_top_over_the_lowest_state_in_the_perfect_crystal_eV": {"r²SCAN": -0.5, "PBEsol": -0.4, "RPBE": -0.48}, "easiest_direction_less_the_perfect_crystal_eV": {"r²SCAN": 1.36, "PBEsol": 1.31, "RPBE": 1.24}, "agreement": "The methods agree on the sign. In r²SCAN, PBEsol and RPBE the migration barrier is higher along the boundary. They span 0.12 eV, or 9% of the largest.", "with_the_segregation_energy_counted": {"about": "That difference plus the segregation energy is the change in the activation energy of the flux that this defect carries, while it's dilute and in equilibrium with the perfect crystal. A strongly bound one soon fills its sites, and then gains less. Another defect may carry more.", "easiest_direction_less_the_perfect_crystal_eV": {"r²SCAN": -1.38, "PBEsol": -1.32, "RPBE": -1.28}, "agreement": "The methods agree on the sign. In r²SCAN, PBEsol and RPBE that flux has a lower activation energy along the boundary. They span 0.10 eV, or 7% of the largest."}, "log10_rates": {"about": "The common logarithm of (kT/h) exp(−E/kT), per second, with that migration barrier as E. The prefactor is assumed, and entropies and correlation are left out, so it may be off by a few powers of ten. It's for a defect that is already there.", "at_100_C": {"easiest direction": {"r²SCAN": -17.4, "PBEsol": -17.2, "RPBE": -14.7, "spread": 2.7}, "perfect crystal": {"r²SCAN": 1.0, "PBEsol": 0.5, "RPBE": 2.1, "spread": 1.6}}, "at_400_C": {"easiest direction": {"r²SCAN": -3.6, "PBEsol": -3.5, "RPBE": -2.1, "spread": 1.5}, "perfect crystal": {"r²SCAN": 6.6, "PBEsol": 6.3, "RPBE": 7.2, "spread": 0.9}}}}, "structures": {"of": "C as an interstitial, at the boundary, relaxed in r²SCAN", "cell_A": [[8.029, -6.1993, 0.0], [8.029, 6.1993, 0.0], [0.0, 0.0, 28.3494]], "boundary_at_z_A": 14.17, "symbols": "Si W Si Si W Si Si W Si Si W Si Si W Si Si Si W Si W Si Si W Si Si W Si Si W Si W Si Si Si W Si Si Si W Si W Si Si W Si Si W Si Si W Si W Si Si Si Si W Si W Si Si W Si Si W Si Si W Si W Si Si Si W Si Si Si W Si W Si Si W Si Si W Si Si W Si W Si Si Si Si W Si W Si Si W Si Si W Si Si W Si W Si Si Si W Si Si Si W Si W Si Si W Si Si W Si Si W Si W Si Si Si Si W Si W Si Si W Si Si W Si Si W Si W Si Si Si W Si Si Si W Si W Si Si W Si Si W Si Si W Si W Si Si Si Si W Si W Si Si W Si Si W Si Si W Si W Si Si Si W Si Si Si W Si W Si Si W Si Si W Si Si W Si W Si Si C", "lowest_form_A": [[0.0, 0.5, 0.0], [1.61, 2.52, 0.0], [0.0, 4.56, 0.0], [3.21, 0.5, 0.0], [4.82, 2.52, 0.0], [3.21, 4.56, 0.0], [6.42, 0.5, 0.0], [8.03, 2.52, 0.0], [6.42, 4.56, 0.0], [9.64, 0.5, 0.0], [11.24, 2.52, 0.0], [9.64, 4.56, 0.0], [12.85, 0.5, 0.0], [14.45, 2.52, 0.0], [12.85, 4.56, 0.0], [1.61, 4.18, 2.02], [0.0, 2.09, 2.02], [1.61, 0.03, 2.04], [1.6, 5.8, 4.04], [0.0, 3.75, 4.04], [1.61, 1.69, 4.05], [1.6, 3.32, 6.04], [0.0, 1.25, 6.06], [-0.0, 5.39, 6.06], [1.61, 0.82, 8.07], [1.6, 4.96, 8.06], [0.0, 2.9, 8.09], [-0.01, 4.53, 10.08], [1.61, 2.47, 10.1], [0.01, 0.42, 10.09], [0.01, 6.18, 12.11], [1.59, 4.12, 12.11], [0.0, 2.03, 12.13], [1.36, 5.72, 14.18], [-0.0, 3.68, 14.18], [1.62, 1.64, 14.18], [0.0, 2.03, 16.22], [1.59, 4.12, 16.24], [0.01, 6.18, 16.24], [0.01, 0.42, 18.26], [1.61, 2.47, 18.25], [-0.01, 4.53, 18.27], [0.0, 2.9, 20.26], [1.6, 4.96, 20.29], [1.61, 0.82, 20.28], [-0.0, 5.4, 22.29], [0.0, 1.25, 22.29], [1.6, 3.32, 22.3], [1.61, 1.69, 24.3], [-0.0, 3.75, 24.31], [1.6, 5.8, 24.31], [1.6, 0.03, 26.31], [0.0, 2.09, 26.33], [1.61, 4.18, 26.33], [4.82, 4.18, 2.02], [3.21, 2.09, 2.02], [4.82, 0.03, 2.04], [4.82, 5.8, 4.04], [3.21, 3.75, 4.04], [4.82, 1.69, 4.05], [4.82, 3.32, 6.04], [3.21, 1.25, 6.06], [3.21, 5.4, 6.06], [4.82, 0.82, 8.07], [4.83, 4.96, 8.06], [3.21, 2.9, 8.08], [3.21, 4.54, 10.06], [4.82, 2.47, 10.1], [3.21, 0.41, 10.1], [3.21, 6.21, 11.98], [4.83, 4.12, 12.11], [3.21, 2.03, 12.14], [5.06, 5.72, 14.18], [3.21, 3.72, 14.18], [4.8, 1.64, 14.18], [3.21, 2.03, 16.21], [4.83, 4.12, 16.24], [3.21, 6.21, 16.37], [3.21, 0.41, 18.25], [4.82, 2.47, 18.25], [3.21, 4.54, 18.29], [3.21, 2.9, 20.27], [4.83, 4.96, 20.29], [4.82, 0.82, 20.28], [3.21, 5.4, 22.29], [3.21, 1.25, 22.29], [4.82, 3.32, 22.3], [4.82, 1.69, 24.3], [3.21, 3.75, 24.31], [4.82, 5.8, 24.31], [4.82, 0.03, 26.31], [3.21, 2.09, 26.33], [4.82, 4.18, 26.33], [8.03, 4.18, 2.02], [6.42, 2.09, 2.02], [8.03, 0.03, 2.04], [8.03, 5.8, 4.04], [6.42, 3.75, 4.04], [8.03, 1.69, 4.05], [8.03, 3.32, 6.05], [6.42, 1.25, 6.06], [6.43, 5.39, 6.06], [8.02, 0.82, 8.06], [8.03, 4.96, 8.08], [6.42, 2.9, 8.09], [6.43, 4.53, 10.08], [8.02, 2.47, 10.1], [6.41, 0.42, 10.09], [6.42, 6.18, 12.11], [8.03, 4.12, 12.13], [6.42, 2.03, 12.13], [8.04, 5.74, 14.18], [6.43, 3.68, 14.18], [8.03, 1.64, 14.18], [6.42, 2.03, 16.22], [8.03, 4.12, 16.22], [6.42, 6.18, 16.24], [6.41, 0.42, 18.26], [8.02, 2.47, 18.25], [6.43, 4.53, 18.27], [6.42, 2.9, 20.26], [8.03, 4.96, 20.27], [8.02, 0.82, 20.29], [6.43, 5.4, 22.29], [6.42, 1.25, 22.29], [8.03, 3.32, 22.3], [8.03, 1.69, 24.3], [6.42, 3.75, 24.31], [8.03, 5.8, 24.31], [8.03, 0.03, 26.31], [6.42, 2.09, 26.33], [8.03, 4.18, 26.33], [11.24, 4.18, 2.02], [9.64, 2.09, 2.02], [11.24, 0.03, 2.04], [11.24, 5.8, 4.04], [9.64, 3.75, 4.04], [11.24, 1.69, 4.05], [11.24, 3.32, 6.05], [9.63, 1.25, 6.06], [9.64, 5.39, 6.07], [11.24, 0.82, 8.06], [11.24, 4.96, 8.07], [9.63, 2.9, 8.09], [9.64, 4.53, 10.09], [11.24, 2.47, 10.09], [9.62, 0.4, 10.08], [9.64, 6.19, 12.1], [11.24, 4.14, 12.12], [9.64, 2.04, 12.11], [11.24, 5.74, 14.18], [9.63, 3.69, 14.18], [11.24, 1.78, 14.18], [9.64, 2.04, 16.24], [11.24, 4.14, 16.23], [9.64, 6.19, 16.25], [9.62, 0.4, 18.27], [11.24, 2.47, 18.26], [9.64, 4.53, 18.26], [9.63, 2.9, 20.26], [11.24, 4.96, 20.28], [11.24, 0.82, 20.29], [9.64, 5.4, 22.28], [9.63, 1.25, 22.29], [11.24, 3.32, 22.3], [11.24, 1.69, 24.3], [9.64, 3.75, 24.31], [11.24, 5.8, 24.31], [11.24, 0.03, 26.31], [9.64, 2.09, 26.33], [11.24, 4.18, 26.33], [14.45, 4.18, 2.02], [12.85, 2.09, 2.02], [14.45, 0.03, 2.04], [14.45, 5.8, 4.04], [12.85, 3.75, 4.04], [14.45, 1.69, 4.05], [14.45, 3.32, 6.05], [12.85, 1.25, 6.06], [12.85, 5.39, 6.07], [14.46, 0.82, 8.06], [14.45, 4.96, 8.08], [12.85, 2.9, 8.09], [12.84, 4.53, 10.09], [14.46, 2.47, 10.1], [12.86, 0.4, 10.08], [12.85, 6.19, 12.1], [14.45, 4.12, 12.13], [12.84, 2.04, 12.11], [14.44, 5.74, 14.18], [12.85, 3.69, 14.18], [14.46, 1.64, 14.18], [12.84, 2.04, 16.24], [14.45, 4.12, 16.22], [12.85, 6.19, 16.25], [12.86, 0.4, 18.27], [14.46, 2.47, 18.25], [12.84, 4.53, 18.26], [12.85, 2.9, 20.26], [14.45, 4.96, 20.27], [14.46, 0.82, 20.29], [12.84, 5.4, 22.28], [12.85, 1.25, 22.29], [14.45, 3.32, 22.3], [14.45, 1.69, 24.3], [12.85, 3.75, 24.31], [14.45, 5.8, 24.31], [14.45, 0.03, 26.31], [12.85, 2.09, 26.33], [14.45, 4.18, 26.33], [3.21, 6.05, 14.17]], "top_of_the_easiest_route_A": [[0.0, 0.5, 0.0], [1.61, 2.52, 0.0], [0.0, 4.56, 0.0], [3.21, 0.5, 0.0], [4.82, 2.52, 0.0], [3.21, 4.56, 0.0], [6.42, 0.5, 0.0], [8.03, 2.52, 0.0], [6.42, 4.56, 0.0], [9.64, 0.5, 0.0], [11.24, 2.52, 0.0], [9.64, 4.56, 0.0], [12.85, 0.5, 0.0], [14.45, 2.52, 0.0], [12.85, 4.56, 0.0], [1.6, 4.18, 2.02], [-0.01, 2.1, 2.02], [1.59, 0.04, 2.03], [1.6, 5.81, 4.03], [-0.01, 3.76, 4.04], [1.6, 1.7, 4.05], [1.6, 3.33, 6.04], [-0.01, 1.27, 6.05], [-0.01, 5.41, 6.06], [1.59, 0.84, 8.06], [1.59, 4.98, 8.06], [-0.0, 2.92, 8.08], [-0.01, 4.55, 10.08], [1.59, 2.49, 10.1], [-0.0, 0.44, 10.09], [-0.03, 6.2, 12.09], [1.6, 4.14, 12.13], [-0.0, 2.06, 12.13], [1.62, 5.73, 14.16], [0.02, 3.7, 14.17], [1.61, 1.64, 14.17], [0.02, 2.03, 16.22], [1.61, 4.09, 16.23], [0.05, 6.18, 16.2], [0.02, 0.39, 18.25], [1.62, 2.43, 18.25], [0.01, 4.51, 18.26], [0.01, 2.88, 20.26], [1.6, 4.95, 20.3], [1.62, 0.8, 20.28], [0.01, 5.38, 22.29], [0.01, 1.24, 22.29], [1.61, 3.3, 22.31], [1.62, 1.68, 24.3], [0.01, 3.74, 24.31], [1.62, 5.79, 24.32], [1.62, 0.03, 26.32], [0.01, 2.09, 26.33], [1.61, 4.17, 26.33], [4.81, 4.18, 2.02], [3.2, 2.1, 2.02], [4.8, 0.04, 2.04], [4.81, 5.81, 4.03], [3.2, 3.76, 4.04], [4.81, 1.7, 4.05], [4.8, 3.33, 6.04], [3.2, 1.27, 6.06], [3.2, 5.41, 6.06], [4.8, 0.84, 8.07], [4.81, 4.98, 8.06], [3.2, 2.92, 8.08], [3.19, 4.55, 10.07], [4.8, 2.49, 10.09], [3.2, 0.44, 10.1], [3.16, 6.22, 12.02], [4.78, 4.14, 12.11], [3.2, 2.06, 12.14], [4.9, 5.72, 14.07], [3.21, 3.7, 14.18], [4.82, 1.65, 14.18], [3.23, 2.03, 16.21], [4.83, 4.13, 16.23], [3.19, 6.1, 16.46], [3.23, 0.39, 18.24], [4.84, 2.45, 18.25], [3.22, 4.46, 18.32], [3.22, 2.88, 20.27], [4.84, 4.94, 20.3], [4.83, 0.81, 20.28], [3.22, 5.38, 22.29], [3.22, 1.24, 22.29], [4.83, 3.3, 22.31], [4.83, 1.68, 24.3], [3.22, 3.74, 24.31], [4.83, 5.79, 24.32], [4.83, 0.03, 26.32], [3.22, 2.09, 26.33], [4.83, 4.17, 26.33], [8.02, 4.18, 2.02], [6.42, 2.1, 2.02], [8.02, 0.04, 2.03], [8.02, 5.81, 4.03], [6.41, 3.76, 4.04], [8.02, 1.7, 4.05], [8.02, 3.33, 6.04], [6.41, 1.27, 6.05], [6.41, 5.41, 6.06], [8.01, 0.84, 8.06], [8.02, 4.98, 8.07], [6.4, 2.92, 8.07], [6.41, 4.55, 10.08], [8.0, 2.5, 10.08], [6.41, 0.43, 10.1], [6.4, 6.2, 12.09], [8.0, 4.16, 12.13], [6.4, 2.06, 12.13], [8.02, 5.75, 14.18], [6.43, 3.71, 14.17], [8.06, 1.65, 14.16], [6.45, 2.04, 16.21], [8.04, 4.12, 16.22], [6.47, 6.17, 16.29], [6.44, 0.4, 18.24], [8.05, 2.45, 18.25], [6.44, 4.51, 18.27], [6.44, 2.89, 20.27], [8.05, 4.94, 20.28], [8.03, 0.81, 20.29], [6.44, 5.38, 22.29], [6.43, 1.24, 22.29], [8.04, 3.3, 22.3], [8.04, 1.68, 24.3], [6.44, 3.74, 24.31], [8.04, 5.79, 24.31], [8.04, 0.03, 26.32], [6.43, 2.09, 26.33], [8.04, 4.17, 26.33], [11.23, 4.18, 2.02], [9.63, 2.1, 2.02], [11.23, 0.04, 2.03], [11.23, 5.81, 4.04], [9.62, 3.76, 4.04], [11.23, 1.7, 4.05], [11.23, 3.33, 6.04], [9.62, 1.27, 6.05], [9.62, 5.41, 6.06], [11.23, 0.84, 8.05], [11.23, 4.99, 8.07], [9.62, 2.92, 8.08], [9.62, 4.55, 10.08], [11.23, 2.5, 10.07], [9.62, 0.42, 10.07], [9.61, 6.2, 12.1], [11.23, 4.19, 12.09], [9.54, 2.07, 12.04], [11.25, 5.76, 14.18], [9.63, 3.73, 14.16], [11.22, 1.94, 13.71], [9.64, 2.04, 16.25], [11.27, 4.11, 16.2], [9.67, 6.18, 16.23], [9.62, 0.4, 18.31], [11.27, 2.46, 18.26], [9.66, 4.51, 18.25], [9.65, 2.89, 20.26], [11.26, 4.95, 20.27], [11.25, 0.81, 20.3], [9.65, 5.38, 22.28], [9.64, 1.24, 22.3], [11.25, 3.3, 22.3], [11.25, 1.68, 24.3], [9.65, 3.74, 24.31], [11.25, 5.79, 24.31], [11.25, 0.03, 26.32], [9.64, 2.09, 26.33], [11.25, 4.17, 26.33], [14.44, 4.18, 2.02], [12.84, 2.1, 2.02], [14.44, 0.04, 2.04], [14.44, 5.81, 4.03], [12.84, 3.76, 4.04], [14.44, 1.7, 4.05], [14.44, 3.33, 6.04], [12.84, 1.27, 6.05], [12.84, 5.41, 6.06], [14.44, 0.84, 8.06], [14.44, 4.98, 8.07], [12.84, 2.92, 8.08], [12.84, 4.56, 10.08], [14.45, 2.49, 10.09], [12.83, 0.43, 10.07], [12.82, 6.22, 12.11], [14.45, 4.15, 12.12], [12.9, 2.07, 12.05], [14.47, 5.76, 14.16], [12.89, 3.77, 14.15], [14.46, 1.66, 14.17], [12.88, 2.06, 16.23], [14.48, 4.13, 16.21], [12.88, 6.19, 16.25], [12.88, 0.39, 18.3], [14.47, 2.45, 18.25], [12.86, 4.52, 18.25], [12.86, 2.89, 20.26], [14.47, 4.95, 20.27], [14.47, 0.81, 20.29], [12.86, 5.38, 22.28], [12.86, 1.24, 22.3], [14.46, 3.3, 22.3], [14.46, 1.68, 24.3], [12.86, 3.74, 24.31], [14.46, 5.79, 24.32], [14.46, 0.03, 26.32], [12.85, 2.09, 26.33], [14.46, 4.17, 26.33], [3.86, 7.01, 14.87]]}, "run_times": ["search for forms and paths on the learned potential PET-MAD (211 atoms): 8,396 s on 16 vCPUs (AMD EPYC).", "r²SCAN relaxations of forms, paths and saddles in the DFT code, 48 runs (82 to 211 atoms): 76 to 5,919 s each on 8 vCPUs (AMD EPYC, AMD EPYC 9755, Intel Xeon, Intel Xeon 6975P-C).", "search for forms and paths on the learned potential PET-MAD, 27 runs (82 to 211 atoms): 4 to 5,510 s each on 8 vCPUs (AMD EPYC, Intel Xeon).", "r²SCAN single point, with a search for lower electronic states, in the DFT code, 11 runs (211 to 433 atoms): 34 to 61 s each on one H100.", "PBEsol stresses of the perfect crystal, for its lattice, in the DFT code (3 atoms): 22 s on 16 vCPUs (AMD EPYC).", "PBEsol single point, with a search for lower electronic states, in the DFT code, 7 runs (211 to 433 atoms): 24 to 32 s each on one H100.", "RPBE stresses of the perfect crystal, for its lattice, in the DFT code (3 atoms): 25 s on 16 vCPUs (AMD EPYC).", "RPBE single point, with a search for lower electronic states, in the DFT code, 7 runs (211 to 433 atoms): 25 to 42 s each on one H100.", "r²SCAN single point, with a search for lower electronic states, in the DFT code (210 atoms): 1,224 s on 16 vCPUs (Intel Xeon).", "PBEsol single point, with a search for lower electronic states, in the DFT code (210 atoms): 1,550 s on 16 vCPUs (Intel Xeon).", "RPBE single point, with a search for lower electronic states, in the DFT code (210 atoms): 384 s on 16 vCPUs (Intel Xeon).", "r²SCAN single point, with a search for lower electronic states, in the DFT code, 5 runs (81 to 82 atoms): 298 to 390 s each on 8 vCPUs (AMD EPYC, Intel Xeon).", "PBEsol single point, with a search for lower electronic states, in the DFT code, 4 runs (81 to 82 atoms): 93 to 498 s each on 8 vCPUs (AMD EPYC, Intel Xeon).", "RPBE single point, with a search for lower electronic states, in the DFT code, 4 runs (81 to 82 atoms): 140 to 310 s each on 8 vCPUs (AMD EPYC, Intel Xeon).", "r²SCAN relaxation (82 atoms): 100 s on 8 vCPUs (Intel Xeon).", "r²SCAN relaxation, 2 runs (433 atoms): 15 to 18 s each on one H100."]}